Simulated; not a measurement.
{"formula": "VBr4F6", "space_group": "P2_1/c", "property": "magnetic ground state among collinear orders", "method": {"name": "r²SCAN+rVV10", "program": "dft", "known_error": "On insulators without a U in our tests, it told rightly whether a magnet has a net moment or is an antiferromagnet in 124 of 135, missed measured ordered moments by 0.4 μB on average, and gave an order to 9 of 22 that really have none. Its competing phases and elements may have used any of our builds. Put on one zero, their energies agreed within 0.13 meV per atom in nine of ten, but about one magnetic run in fifty ended in another state."}, "notes": ["The moments are spins alone, and a site's is that within a sphere whose radius is about 0.4 of its atom's shortest bond.", "A label such as Br1 counts that element's sites, in the structure's order."], "caution": "Some of these results are doubtful; see the notes after them.", "values": {"magnetic_order": "ferromagnetic", "kind_of_order_is_decided_in_this_method": false, "net_moment_μB_per_formula_unit": 1.0, "magnetisation_T": 0.056, "site_moments_μB": {"Br1": 0.16, "Br2": 0.15}, "list_of_orders": [{"order": "spins opposed in all of the Br1–Br1 pairs at 3.76 Å and none at 4.46 Å", "energy_meV_per_magnetic_atom": -0.3}, {"order": "parallel spins", "energy_meV_per_magnetic_atom": 0}, {"order": "spins opposed in all of the Br1–Br1 pairs at 3.76 Å and half at 4.46 Å (0.2 μB on only half of the Br)", "energy_meV_per_magnetic_atom": 0.1}, {"order": "spins opposed in none of the Br1–Br1 pairs at 3.76 Å and half at 4.46 Å (0.2 μB on only half of the Br)", "energy_meV_per_magnetic_atom": 0.4}]}, "structure": {"cell": {"a": 5.328, "b": 10.583, "c": 7.355, "beta": 87.79}, "sites": [["V", "2a", 0, 0, 0], ["Br", "4e", 0.2331, 0.1309, 0.4546], ["Br", "4e", 0.4458, 0.6511, 0.8563], ["F", "4e", 0.1233, 0.5745, 0.2966], ["F", "4e", 0.0895, 0.635, 0.6318], ["F", "4e", 0.2926, 0.0713, 0.0356]], "relaxed_in": "r²SCAN+rVV10", "starting_structure": "a guess, made by putting other elements into another crystal's structure, and relaxing or resizing it with learned potentials"}, "ground_state": {"method": "r²SCAN+rVV10", "program": "dft", "energy_above_hull_meV_per_atom": 0}, "notes_on_the_results": {"notes": ["By their coarse meshes of k-points, the list's energies can be several meV off.", "The crystal's relaxation moved far from the starting structure.", "The magnetic order is undecided, since the lowest states are too close to rank with confidence. One of them has opposed spins and no net moment, and the values are for another.", "No state is clearly lower than this one, of those found from 19 collinear starts. The list's distances and energies, per Br, are from rougher runs with fewer k-points, on the structure relaxed from parallel spins. With the full k-points, and relaxed only where that promised a gain, the best other state lies 0.3 meV per Br lower. That is so slight that parallel spins are shown by convention. The gap depends on the order: in r²SCAN+rVV10 and on the same k-points, another state, with opposed spins and no net moment, has a gap that is 0.12 eV wider. The list leaves out the state without moments, which lies at +25. One rougher run, whose opposed spins are slight within the atomic spheres, ended 0.4 meV per Br above parallel spins, and isn't counted among the other states.", "In r²SCAN+rVV10, a gap as narrow as this crystal's is often half the real one, or less."]}}